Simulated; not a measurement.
{"formula": "RhTi5S10", "space_group": "P-1", "property": "Bader charges", "method": {"name": "r²SCAN, with Bader's analysis of the density", "program": "our DFT code", "known_error": "In our tests on over 100 crystals, our DFT code's and VASP's mean charges of an element differed by 0.01 e in the median, and by about 0.3 e at most, in perchlorates, where our DFT code's match a calculation with all the electrons."}, "notes": ["A Bader charge is not an oxidation state: in a salt it's usually smaller, and in an alloy it also counts how the atoms share the space.", "Our own script averages the atoms' charges, and gives any maximum of the density on a bond between two like atoms of a non-metal or metalloid to those atoms.", "Electrons between the atoms, as in an electride, count as an atom's unless the density has a maximum there."], "structure": {"cell": {"a": 5.913, "b": 6.685, "c": 8.191, "alpha": 106.25, "beta": 110.89, "gamma": 90.17}, "sites": [["Rh", "1a", 0, 0, 0], ["Ti", "1e", 0.5, 0.5, 0], ["Ti", "2i", 0.1027, 0.6933, 0.2117], ["Ti", "2i", 0.308, 0.1039, 0.6037], ["S", "2i", 0.0151, 0.9552, 0.6999], ["S", "2i", 0.1879, 0.4497, 0.6996], ["S", "2i", 0.2136, 0.3458, 0.0976], ["S", "2i", 0.378, 0.8456, 0.0986], ["S", "2i", 0.4184, 0.7528, 0.504]], "relaxed_in": "r²SCAN", "starting_structure": "a guess, made by putting other elements into another crystal's structure, and relaxing or resizing it with learned potentials"}, "values": {"mean_charges_e": {"Rh": 0.52, "Ti": 1.79, "S": -0.95}, "mean_basin_volumes_Å3": {"Rh": 14.5, "Ti": 8.8, "S": 23.0}}, "ground_state": {"method": "r²SCAN", "program": "our DFT code", "energy_above_hull_meV_per_atom": 0, "magnetic_order": "none"}, "run_times": {"this_property": ["Our DFT code, r²SCAN single point with Bader charges (16 atoms, 800 k-points): 54 s on 16 vCPUs (AMD EPYC)."]}}